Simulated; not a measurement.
{"material": "P4mm BaTiO₃(110) on Pnma LaGaO₃(100)", "family": "junctions of semiconductors and insulators", "design": {"substrate": "LaGaO3", "film": "BaTiO3", "fit": 1}, "method": "One abrupt interface between two stoichiometric slabs in vacuum, at 0 K, with the film strained to the substrate. Indices are on the axes of each space group's standard setting. Each crystal was relaxed beforehand in r²SCAN+rVV10 in VASP. The learned potential PET-MAD ranked its faces and endings, and with D3 chose the arrangement, and but for magnetic metals and some other magnets set the film's thinning and inner displacements and each slab's far face, which DFT holds as they are. r²SCAN+rVV10 in our DFT code (PAW, 480 eV, dipole correction) relaxed up to 6 Å on each side of the interface, and the same atoms of each slab alone, for up to three pairs of endings. The values are those of the pair with the highest work of separation less the cost of its two cuts, which is the potential's less what the bare slabs gain in DFT. Band edges are those of the unstrained bulk crystals in HSE06, plus any spin–orbit shift from r²SCAN in VASP, lined up by the atoms' potentials in each slab's middle, and followed to the interface along any field there.", "check_against_measurements": {"summary": "The valence offsets were compared with published measurements on 103 pairs, whatever face was measured, and the conduction offsets on 40, many of them derived from measured gaps. They were 0.91 and 0.93 eV off (root mean square). Half of the valence offsets were within 0.38 eV, but 19 missed by over 1 eV, and the worst by 3.9 eV. Sorted afterwards, those with a face that is said to be made neutral by a partly filled plane, or with a warning of a field, did no better than predicting no change, and those with a gap of over 6 eV were about 1.2 eV off. The work and the dipole are unchecked. About a fifth of the library was added after this comparison: most of its magnets, ordered alloys and semimetals, every crystal of over 24 atoms, and those with Pr, Nd or a noble gas.", "properties": {"valence offset": {"bar": "missed, with a mean error in a change of 0.92 eV, against a bar of 0.35 and 1.76 for predicting no change", "least_change_taken_as_resolved": "0.95 eV"}, "conduction offset": {"bar": "missed, with a mean error in a change of 0.70 eV, against a bar of 0.35 and 1.42 for predicting no change", "least_change_taken_as_resolved": "0.95 eV"}}}, "warnings": ["Nothing tests how far the two crystals would react in time, or whether this interface could be grown. Other faces, endings or oxygen contents can give very different values."], "caution": "Some of these results are doubtful; see the notes after them.", "substrate": {"formula": "LaGaO3", "space_group": "Pnma", "lattice_lengths_A": [5.491, 7.771, 5.51], "face": "(100)", "cells_in_the_ending": 1, "outer_planes_before_relaxing": "O₂, La₂Ga₂O₂ at 1.2 Å, O₄ at 2.6 Å (the cut goes through a plane of O₄, and leaves it partly filled, with O₂)", "on_the_relaxed_bare_face": "each element's outermost atom lies at a depth of 0.0 Å for O, 0.8 Å for La and 1.0 Å for Ga", "hse06_gap_eV": 5.5, "r2scan_rvv10_gap_without_spin_orbit_coupling_eV": 4.46, "spin_orbit_coupling_included": true, "bare_ionisation_energy_eV": 7.53, "bare_electron_affinity_eV": 2.03}, "film": {"formula": "BaTiO3", "space_group": "P4mm", "lattice_lengths_A": [3.976, 3.976, 4.038], "face": "(110)", "cells_in_the_ending": 1, "outer_planes_before_relaxing": "O, BaTiO at 1.4 Å, O₂ at 2.8 Å (the cut goes through a plane of O₂, and leaves it partly filled, with O)", "on_the_relaxed_bare_face": "each element's outermost atom lies at a depth of 0.0 Å for O, 1.1 Å for Ba and 1.3 Å for Ti", "note": "The lattice lengths are the unstrained crystal's, and the bare levels the strained film's.", "hse06_gap_eV": 3.28, "r2scan_rvv10_gap_without_spin_orbit_coupling_eV": 2.21, "spin_orbit_coupling_included": true, "bare_ionisation_energy_eV": 7.09, "bare_electron_affinity_eV": 3.8}, "fit": "2 cells of BaTiO₃(110) on 1 of LaGaO₃(100), with [1-10] along [001], in 42.8 Å² and 140 atoms; the film is strained by −2.0% and −3.8% in the plane and +2.5% along its normal", "values": {"valence_offset_eV": 0.17, "conduction_offset_eV": -2.05, "work_of_separation_J_per_m2": 3.04, "shortest_distance_across_A": 1.99, "interface_dipole_eV": -0.27, "alignment": "straddling (type I), with the lower conduction edge in BaTiO₃ and the higher valence edge in BaTiO₃"}, "standard_errors": {"work_of_separation_J_per_m2": 0.01, "valence_offset_eV": 0.05, "conduction_offset_eV": 0.05, "interface_dipole_eV": 0.11, "shortest_distance_across_A": 0.02}, "definitions": {"valence_offset_eV": "The film's valence edge less the substrate's.", "conduction_offset_eV": "The film's conduction edge less the substrate's.", "work_of_separation_J_per_m2": "The energy to part the interface into two relaxed slabs, with the film still strained.", "shortest_distance_across_A": "The shortest distance between an atom of the substrate and one of the film.", "interface_dipole_eV": "How far joining raises the film's levels against the substrate's, from where a common vacuum level puts them.", "standard_errors": "Rough allowances for tied endings, a field in a slab, charge in r²SCAN's bands or a semimetal's gap on the k-mesh. They aren't statistical, and leave out the method's own error."}, "search": ["the learned potential PET-MAD, with D3's dispersion, relaxed 32 placings of 2 pairs of endings, and has a work of separation of 3.09 J/m² for this one", "LaGaO₃ ends, before relaxing and in one cell of its face, in O₂, La₂Ga₂O₂ at 1.2 Å, O₄ at 2.6 Å (the cut goes through a plane of O₄, and leaves it partly filled, with O₂)", "BaTiO₃ ends, before relaxing and in one cell of its face, in O, BaTiO at 1.4 Å, O₂ at 2.8 Å (the cut goes through a plane of O₂, and leaves it partly filled, with O)"], "other_endings": ["in the same DFT with LaGaO₃ ending in O₂, La₂Ga₂O₂ at 1.5 Å, O₄ at 2.9 Å (the cut goes through a plane of O₄, and leaves it partly filled, with O₂), which ranks 0.01 J/m² behind: valence offset +0.08 eV, conduction offset −2.14 eV, dipole −0.49 eV and work of separation 3.05 J/m², with a bare ionisation energy of 7.65 eV for LaGaO₃ and Ti–O nearest across (its joined cell's furthest atom, of O, moved 2.60 Å; less sure, for a field in a slab and a rearranged joined cell)", "another pair of endings ties with the first, in this ranking or in the potential's alone, so its values could have come first"], "bonding": "shortest distance across 1.99 Å (O–Ga, the film's atom first); contacts within 1.17 times their covalent radii and 0.7 Å of both atoms' shortest: O–Ga 4.7 per nm² at 1.99 Å, Ti–O 4.7 per nm² at 1.99 Å, O–La 9.3 per nm² at 2.67–2.81 Å, Ba–O 4.7 per nm² at 2.88–2.89 Å", "structure": {"cell_A": [[5.51, 0.0, 0.0], [0.0, 7.771, 0.0], [0.0, 0.0, 51.84]], "symbols": "O O La O Ga Ga O La O O O O La O Ga Ga O La O O O O La O Ga Ga O La O O O O La O Ga Ga O La O O O O La O Ga Ga O La O O O O La O Ga Ga O La O O O O La O Ga Ga O La O O O Ba Ti O O O Ba Ti O O O Ba Ti O O O Ba Ti O O O Ba Ti O O O Ba Ti O O O Ba Ti O O O Ba Ti O O O Ba Ti O O O Ba Ti O O O Ba Ti O O O Ba Ti O O O Ba Ti O O O Ba Ti O O", "substrate_atoms": 70, "positions_from_the_learned_potential_A": [[1.03, 3.97, 6.58], [1.03, 7.69, 6.58], [0.16, 1.94, 7.43], [3.16, 5.83, 7.43], [2.61, 7.7, 7.62], [2.61, 3.96, 7.62], [2.6, 1.94, 7.61], [0.06, 5.83, 7.65], [4.29, 3.67, 8.68], [4.29, 0.22, 8.68], [1.59, 4.15, 9.22], [1.59, 7.5, 9.22], [2.84, 1.94, 10.14], [5.15, 5.83, 10.29], [5.51, 7.76, 10.3], [5.51, 3.9, 10.3], [0.35, 1.94, 10.28], [2.75, 5.83, 10.49], [4.01, 3.6, 11.54], [4.01, 0.29, 11.54], [1.23, 4.17, 11.84], [1.23, 7.48, 11.84], [5.48, 1.94, 12.95], [3.14, 5.83, 13.02], [2.76, 0.0, 13.07], [2.76, 3.89, 13.07], [2.37, 1.94, 13.12], [0.03, 5.83, 13.19], [4.28, 3.6, 14.3], [4.28, 0.29, 14.3], [1.52, 4.17, 14.59], [1.52, 7.48, 14.59], [2.78, 1.94, 15.69], [5.13, 5.83, 15.77], [0.0, 0.0, 15.82], [0.0, 3.89, 15.82], [0.38, 1.94, 15.87], [2.73, 5.83, 15.94], [3.99, 3.6, 17.04], [3.99, 0.29, 17.04], [1.23, 4.17, 17.34], [1.23, 7.48, 17.34], [5.48, 1.94, 18.44], [3.14, 5.83, 18.51], [2.76, 0.0, 18.56], [2.76, 3.89, 18.56], [2.37, 1.94, 18.61], [0.03, 5.83, 18.68], [4.26, 3.6, 19.8], [4.26, 0.28, 19.8], [1.5, 4.17, 20.04], [1.5, 7.49, 20.04], [2.79, 1.94, 21.24], [5.15, 5.83, 21.25], [0.01, 0.01, 21.29], [0.01, 3.88, 21.29], [0.37, 1.94, 21.34], [2.72, 5.83, 21.4], [4.06, 3.63, 22.58], [4.06, 0.25, 22.58], [1.28, 4.16, 22.75], [1.28, 7.49, 22.75], [5.51, 1.94, 23.98], [3.05, 5.83, 23.95], [2.75, 0.02, 24.02], [2.75, 3.87, 24.02], [2.43, 1.94, 23.93], [5.49, 5.83, 24.07], [4.22, 3.77, 25.33], [4.22, 0.12, 25.33], [1.41, 3.88, 45.26], [2.77, 1.94, 44.2], [0.22, 3.88, 43.98], [5.36, 5.83, 44.1], [4.04, 3.88, 42.65], [1.34, 3.88, 42.57], [0.03, 1.94, 41.14], [2.87, 3.89, 41.2], [2.72, 5.82, 41.19], [1.34, 3.88, 39.71], [4.1, 3.88, 39.77], [2.79, 1.95, 38.3], [0.11, 3.89, 38.3], [5.46, 5.82, 38.3], [4.1, 3.88, 36.83], [1.34, 3.88, 36.89], [0.04, 1.95, 35.42], [2.86, 3.89, 35.42], [2.71, 5.82, 35.42], [1.34, 3.88, 33.95], [4.1, 3.88, 34.01], [2.79, 1.95, 32.54], [0.11, 3.89, 32.54], [5.46, 5.82, 32.54], [4.11, 3.88, 31.07], [1.36, 3.89, 31.13], [0.03, 1.94, 29.67], [2.83, 3.88, 29.67], [2.75, 5.83, 29.66], [1.35, 3.91, 28.23], [4.11, 3.87, 28.24], [2.78, 1.94, 26.8], [0.05, 3.88, 26.81], [5.43, 5.83, 26.74], [1.34, 3.98, 25.42], [1.41, 7.77, 45.26], [2.77, 5.83, 44.2], [0.22, 7.77, 43.98], [5.36, 1.94, 44.1], [4.04, 7.77, 42.65], [1.34, 7.77, 42.57], [0.03, 5.83, 41.14], [2.87, 7.77, 41.2], [2.72, 1.94, 41.19], [1.34, 7.77, 39.71], [4.1, 7.77, 39.77], [2.79, 5.83, 38.3], [0.11, 0.01, 38.3], [5.46, 1.94, 38.3], [4.1, 7.77, 36.83], [1.34, 7.77, 36.89], [0.04, 5.83, 35.42], [2.86, 0.01, 35.42], [2.71, 1.94, 35.42], [1.34, 7.77, 33.95], [4.1, 7.77, 34.01], [2.79, 5.83, 32.54], [0.11, 0.01, 32.54], [5.46, 1.94, 32.54], [4.11, 0.0, 31.07], [1.36, 7.77, 31.12], [0.03, 5.83, 29.67], [2.83, 0.0, 29.67], [2.73, 1.94, 29.66], [1.35, 7.75, 28.23], [4.11, 0.01, 28.24], [2.78, 5.83, 26.81], [0.05, 0.01, 26.81], [0.05, 1.94, 26.77], [1.34, 7.68, 25.42]], "relaxed_positions_A": [[1.03, 3.97, 6.58], [1.03, 7.69, 6.58], [0.16, 1.94, 7.43], [3.16, 5.83, 7.43], [2.61, 7.7, 7.62], [2.61, 3.96, 7.62], [2.6, 1.94, 7.61], [0.06, 5.83, 7.65], [4.29, 3.67, 8.68], [4.29, 0.22, 8.68], [1.59, 4.15, 9.22], [1.59, 7.5, 9.22], [2.84, 1.94, 10.14], [5.15, 5.83, 10.29], [5.51, 7.76, 10.3], [5.51, 3.9, 10.3], [0.35, 1.94, 10.28], [2.75, 5.83, 10.49], [4.01, 3.6, 11.54], [4.01, 0.29, 11.54], [1.23, 4.17, 11.84], [1.23, 7.48, 11.84], [5.48, 1.94, 12.95], [3.14, 5.83, 13.02], [2.76, 0.0, 13.07], [2.76, 3.89, 13.07], [2.37, 1.94, 13.12], [0.03, 5.83, 13.19], [4.28, 3.6, 14.3], [4.28, 0.29, 14.3], [1.52, 4.17, 14.59], [1.52, 7.48, 14.59], [2.78, 1.94, 15.69], [5.13, 5.83, 15.77], [0.0, 0.0, 15.82], [0.0, 3.89, 15.82], [0.38, 1.94, 15.87], [2.73, 5.83, 15.94], [3.99, 3.6, 17.04], [3.99, 0.29, 17.04], [1.23, 4.17, 17.34], [1.23, 7.48, 17.34], [5.48, 1.94, 18.44], [3.14, 5.83, 18.51], [2.76, 0.0, 18.56], [2.76, 3.89, 18.56], [2.37, 1.94, 18.61], [0.03, 5.83, 18.68], [4.25, 3.6, 19.81], [4.25, 0.28, 19.81], [1.5, 4.17, 20.05], [1.5, 7.49, 20.05], [2.79, 1.94, 21.23], [5.15, 5.83, 21.27], [0.01, 0.01, 21.29], [0.01, 3.88, 21.29], [0.38, 1.94, 21.35], [2.73, 5.83, 21.39], [4.07, 3.63, 22.58], [4.07, 0.26, 22.58], [1.28, 4.16, 22.76], [1.28, 7.49, 22.76], [5.51, 1.94, 23.97], [3.05, 5.83, 23.96], [2.75, 0.02, 24.03], [2.75, 3.87, 24.03], [2.43, 1.94, 23.94], [5.49, 5.83, 24.06], [4.22, 3.76, 25.34], [4.22, 0.12, 25.35], [1.4, 3.88, 45.27], [2.76, 1.94, 44.21], [0.21, 3.89, 43.99], [5.35, 5.83, 44.11], [4.03, 3.88, 42.66], [1.34, 3.88, 42.58], [0.02, 1.94, 41.15], [2.86, 3.89, 41.21], [2.71, 5.82, 41.2], [1.34, 3.88, 39.72], [4.09, 3.88, 39.78], [2.79, 1.95, 38.31], [0.1, 3.9, 38.31], [5.46, 5.82, 38.31], [4.09, 3.88, 36.84], [1.34, 3.88, 36.9], [0.03, 1.95, 35.43], [2.86, 3.9, 35.43], [2.7, 5.82, 35.43], [1.34, 3.88, 33.96], [4.09, 3.88, 34.02], [2.79, 1.95, 32.55], [0.1, 3.9, 32.55], [5.46, 5.82, 32.55], [4.1, 3.88, 31.08], [1.35, 3.89, 31.14], [0.03, 1.94, 29.68], [2.83, 3.89, 29.67], [2.75, 5.83, 29.68], [1.35, 3.91, 28.24], [4.11, 3.87, 28.26], [2.78, 1.94, 26.81], [0.05, 3.88, 26.81], [5.44, 5.83, 26.76], [1.35, 3.98, 25.43], [1.4, 7.77, 45.27], [2.76, 5.83, 44.21], [0.21, 7.77, 43.99], [5.35, 1.94, 44.11], [4.03, 7.77, 42.66], [1.34, 7.77, 42.58], [0.02, 5.83, 41.15], [2.86, 7.77, 41.21], [2.71, 1.94, 41.2], [1.34, 7.77, 39.72], [4.09, 7.77, 39.78], [2.79, 5.83, 38.31], [0.1, 0.01, 38.31], [5.46, 1.94, 38.31], [4.09, 7.77, 36.84], [1.34, 7.77, 36.9], [0.03, 5.83, 35.43], [2.86, 0.01, 35.43], [2.7, 1.94, 35.43], [1.34, 7.77, 33.96], [4.09, 7.77, 34.02], [2.79, 5.83, 32.55], [0.1, 0.01, 32.55], [5.46, 1.94, 32.55], [4.1, 0.0, 31.08], [1.35, 7.77, 31.14], [0.03, 5.83, 29.68], [2.83, 0.0, 29.67], [2.73, 1.94, 29.67], [1.35, 7.75, 28.24], [4.11, 0.01, 28.26], [2.78, 5.83, 26.82], [0.05, 0.01, 26.81], [0.06, 1.94, 26.79], [1.35, 7.67, 25.43]], "largest_force_eV_per_A": 0.029}, "notes_on_the_results": {"warnings": ["LaGaO₃'s bare levels, and so the dipole, are those of its partly filled plane, and may be far from a real surface's. So may the line-up, where the crystals hardly bond.", "The slab of BaTiO₃ carries a field, by which its levels are put 0.17 eV lower at the interface than in its middle. The values are less sure for that.", "In the slab of BaTiO₃, the elements' potentials have shifted from the bulk's by amounts that differ by 0.31 eV, and their mean places its edges.", "BaTiO₃'s bare levels, and so the dipole, are those of its partly filled plane, and may be far from a real surface's. So may the line-up, where the crystals hardly bond."]}, "run_times": ["structure search with the learned potential PET-MAD and D3 (140 atoms): 604 s on 16 vCPUs (AMD EPYC).", "r²SCAN+rVV10 potentials and edges of a bulk crystal in our DFT code, 2 runs (5 to 20 atoms): 6 to 7 s each on 16 vCPUs (AMD EPYC, Intel Xeon).", "HSE06 band edges of a bulk crystal in our DFT code (20 atoms): 12 s on 60 vCPUs (AMD EPYC).", "HSE06 band edges of a bulk crystal in our DFT code (5 atoms): 14 s on 16 vCPUs (Intel Xeon).", "r²SCAN+rVV10 relaxation of a slab in our DFT code, 5 runs (70 to 140 atoms): 40 to 473 s each on 16 vCPUs (AMD EPYC, Intel Xeon).", "r²SCAN+rVV10 single point of a slab in our DFT code, 5 runs (70 to 140 atoms): 36 to 170 s each on 16 vCPUs (AMD EPYC)."]}